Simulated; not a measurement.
{"material": "amorphous Ge₂₉Si₉Te₄₇.₇Se₁₄.₃", "family": "chalcogenide glasses", "design": {"Ge": 29, "As": 0, "Sb": 0, "Si": 9, "Ga": 0, "chalcogens": {"Te": 77, "Se": 23}}, "nominal_atomic_percent": {"Ge": 29, "Si": 9, "Te": 47.74, "Se": 14.26}, "method": "One small cell of this glass, which a learned potential quenched from the melt. r²SCAN-D3 in the DFT code relaxed the atoms without spin, in a cell whose volume the potential had set, and HSE06 was run on the result. A gap lies between a cell's highest filled and lowest empty levels at Γ. The gap without tail states leaves about four orbitals per hundred atoms out of each band. The formation energy is from the elements' crystals, with no correction. The quench is many orders of magnitude faster than any real melt's, and the glass has no hydrogen or pores, so a deposited film may be denser or lighter. This composition may crystallise or unmix when it is really melted. In tests r²SCAN-D3 lowered the potential's resting cells by 20 to 75 meV/atom, so the potential's structures are approximate.", "check_against_measurements": "None of these values has been checked against measurements.", "atoms_in_the_cell": {"Ge": 23, "Se": 11, "Si": 7, "Te": 37}, "shows_crystalline_order": false, "formation_energy_ev_per_atom": -0.039, "r2scan_gap_ev": 0.593, "r2scan_gap_without_tail_states_ev": 1.176, "hse06_gap_ev": 0.915, "hse06_gap_without_tail_states_ev": 1.559, "relaxation": {"converged": true, "steps": 16, "energy_change_ev": -2.606, "largest_force_left_ev_per_angstrom": 0.058}, "structure_from_the_learned_potential": {"cubic_cell_side_angstrom": 13.717, "positions_angstrom": {"Ge": [[8.389, 9.687, 1.356], [2.907, 0.536, 2.298], [13.16, 8.056, 6.902], [8.129, 7.193, 4.302], [11.761, 2.816, 4.23], [3.871, 10.241, 3.388], [3.899, 0.968, 7.153], [1.237, 8.034, 12.181], [4.816, 3.67, 0.507], [0.666, 5.914, 7.925], [2.152, 7.529, 4.798], [11.095, 13.616, 1.881], [3.585, 0.294, 12.308], [2.738, 8.891, 7.011], [4.196, 12.375, 6.183], [7.503, 10.323, 5.519], [0.758, 11.068, 0.905], [7.097, 6.411, 2.149], [1.907, 12.251, 11.258], [6.655, 4.208, 12.571], [2.842, 6.977, 2.326], [2.377, 3.967, 0.175], [9.65, 1.865, 5.025]], "Se": [[10.806, 4.941, 9.395], [9.909, 1.317, 7.343], [11.721, 11.968, 5.958], [8.239, 11.438, 7.537], [0.698, 9.801, 7.927], [6.278, 1.279, 7.796], [1.211, 13.115, 9.064], [0.632, 3.66, 9.115], [13.626, 8.359, 4.548], [11.335, 11.63, 9.666], [12.509, 4.592, 12.444]], "Si": [[11.352, 6.161, 11.277], [11.915, 0.303, 6.989], [5.959, 1.273, 10.038], [9.473, 6.956, 12.449], [12.457, 3.644, 10.316], [12.661, 13.444, 9.12], [10.494, 10.994, 7.627]], "Te": [[6.151, 8.079, 5.75], [10.44, 8.93, 13.647], [11.817, 1.28, 10.918], [5.001, 4.962, 2.841], [10.016, 12.875, 13.315], [9.479, 9.5, 3.855], [13.34, 11.951, 12.491], [9.376, 5.433, 5.956], [5.609, 12.669, 10.908], [3.331, 11.661, 1.05], [2.092, 11.66, 4.858], [12.026, 2.329, 1.7], [0.553, 8.443, 1.011], [1.375, 1.519, 0.07], [11.73, 5.404, 4.383], [3.875, 2.488, 10.757], [2.984, 9.805, 11.251], [5.241, 1.153, 0.984], [7.687, 3.526, 4.8], [13.006, 12.046, 2.799], [4.584, 10.562, 7.991], [7.963, 7.742, 10.602], [3.023, 6.868, 8.695], [1.829, 5.066, 5.725], [2.406, 5.646, 11.875], [13.592, 1.699, 5.709], [10.599, 8.48, 7.411], [5.947, 12.031, 4.157], [1.062, 4.952, 2.165], [7.606, 12.079, 0.64], [6.09, 8.487, 0.988], [9.099, 13.521, 3.593], [3.957, 1.993, 4.743], [7.904, 2.301, 11.242], [12.79, 8.116, 10.608], [5.826, 6.076, 10.944], [8.719, 5.118, 0.372]]}}, "structure_relaxed_by_dft": {"cubic_cell_side_angstrom": 13.717, "positions_angstrom": {"Ge": [[8.313, 10.093, 1.482], [2.664, 0.743, 2.136], [13.19, 7.972, 7.057], [8.226, 7.104, 4.378], [11.474, 2.551, 3.674], [3.492, 10.617, 3.83], [4.338, 1.355, 7.34], [1.322, 7.934, 12.245], [4.758, 3.738, 0.732], [0.824, 5.867, 7.834], [2.132, 7.437, 4.817], [10.916, 13.258, 1.507], [3.752, 0.369, 12.395], [2.709, 8.721, 7.052], [4.353, 12.538, 6.683], [7.395, 10.125, 5.699], [0.678, 11.014, 0.823], [7.026, 6.619, 2.278], [2.115, 12.283, 11.059], [6.42, 4.44, 12.737], [2.946, 7.195, 2.324], [2.379, 3.991, 0.153], [9.388, 1.58, 4.638]], "Se": [[10.606, 5.195, 9.68], [9.87, 1.205, 6.935], [11.723, 11.801, 5.837], [8.278, 11.24, 7.651], [0.729, 9.794, 7.873], [6.657, 1.818, 8.02], [1.125, 13.313, 8.935], [0.307, 3.698, 8.792], [13.553, 8.177, 4.69], [11.357, 11.72, 9.535], [12.622, 4.511, 12.439]], "Si": [[11.406, 6.238, 11.562], [11.894, 0.234, 6.656], [6.2, 1.496, 10.196], [9.561, 7.081, 12.801], [12.305, 3.77, 10.26], [12.608, 13.574, 8.876], [10.556, 10.905, 7.558]], "Te": [[6.392, 7.743, 6.125], [10.481, 8.663, 0.756], [11.516, 1.406, 10.588], [4.978, 5.16, 2.987], [10.142, 12.333, 12.892], [9.368, 9.459, 4.042], [13.55, 12.211, 12.446], [9.746, 5.326, 5.491], [6.202, 12.733, 10.738], [3.188, 11.83, 1.274], [2.146, 12.408, 5.29], [11.558, 1.998, 1.156], [0.486, 8.366, 1.011], [1.425, 1.593, 13.434], [11.805, 5.139, 3.69], [3.887, 2.362, 10.626], [3.059, 9.737, 11.58], [5.213, 1.237, 1.123], [7.286, 3.137, 4.614], [12.747, 11.741, 2.664], [4.602, 10.24, 8.01], [8.061, 7.864, 10.977], [3.056, 6.839, 8.832], [1.894, 4.951, 5.673], [2.504, 5.543, 11.764], [13.404, 1.495, 5.093], [10.66, 8.397, 7.576], [5.871, 11.936, 4.471], [1.307, 4.911, 2.275], [7.397, 12.061, 13.306], [6.051, 8.752, 1.323], [8.898, 13.181, 3.185], [4.903, 1.61, 4.673], [7.904, 2.587, 11.717], [12.882, 8.132, 10.754], [5.566, 6.628, 11.601], [8.49, 5.188, 0.561]]}}, "run_times": ["a learned potential's quench at 0.5 K/ps in LAMMPS, 4 melts to a run, 4 runs (400 atoms): 4,224 to 4,235 s each on 4 vCPUs (AMD EPYC).", "a learned potential's quench of 6 small cells in LAMMPS (79 atoms): 141 s on 4 vCPUs (AMD EPYC).", "r²SCAN-D3 relaxation, 6 runs (78 to 80 atoms): 131 to 231 s each on 16 vCPUs (AMD EPYC, Intel Xeon).", "r²SCAN-D3 single point, 6 runs (78 to 80 atoms): 9 to 14 s each on 16 vCPUs (AMD EPYC, Intel Xeon).", "HSE06 single point, 6 runs (78 to 80 atoms): 26 to 69 s each on 16 vCPUs (AMD EPYC, Intel Xeon)."]}